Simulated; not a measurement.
{"property": "segregation of a dopant, solute or vacancy to a planar fault", "host": "InSb", "host_structure": "zinc-blende", "fault": "intrinsic stacking fault on (1 1 1)", "guest": "Ge on a site of In, at a charge of +1", "series": ["Guests on sites of In at the intrinsic stacking fault on (1 1 1) in zinc-blende InSb"], "definition": "A segregation energy is that of the cell with the guest at a site, less that with it at the reference, 8.1 Å from the fault's middle. A negative one means that the fault binds the guest. The cell has a uniform background of opposite charge, and no free carriers. The record is for this charge alone, which needn't be the stable one. The fault is polar: in r²SCAN an electron's potential energy steps by +0.004 eV across it, as the height rises towards the cation face. So a positive guest lies 0.004 eV higher anywhere below the fault, until free carriers screen the step. Its energies are shifted to count from the crystal on the other side, with the repeated cell's own field taken out. Every method takes r²SCAN's step, so they agree more than they otherwise would. ", "method": "r²SCAN in VASP 6.6.1, with plane waves and PAW, in a fixed periodic cell of 120 sites, in which the faults lie 19 Å apart and the guest 16.1 Å from its images. The learned potential PET-MAD, which knows no charge, relaxed 20 starts, with the guest or its neighbours pushed off each site. r²SCAN relaxed every atom, from each ideal site, shaken and without symmetry. It took the PAW files Sb_GW, In and Ge_d, and our own optimiser moved the atoms. Any Bader charges are critic2's, on VASP's grid, and any moments are within the PAW spheres. The plane waves had a cutoff of 390 eV, with Gaussian smearing of 0.01 eV, and energies are taken to zero width. The k-mesh was 2×2×1, shifted off Γ. Each final structure was run with and without spin, unless it had closed shells and a gap of over 0.4 eV, and the lower state kept. HSE06 and PBEsol repeated the main sites as single points on r²SCAN's structures, at 390 and 390 eV. The structures were scaled by 0.996 for PBEsol, which brings the pure host to that functional's own volume. HSE06 began from r²SCAN's spin, at the one k-point (¼, ¼, ¼) and with a coarser grid for the orbitals, and its energies add r²SCAN's change from those to its own mesh and grid. There is no spin–orbit coupling, and no vibration or temperature. Neighbours are listed out to 3.47 Å, or to 1.22 times the nearest one's distance if that is more. The clean fault's and the perfect crystal's values are from smaller cells, with their own meshes and cutoffs. VASP's warning BRMIX is harmless where it comes from starting a charged cell with neutral atoms' densities.", "known_errors": "No segregation energy has been checked against a measurement. Wider or longer cells moved ten guests' energies by 0.003 eV (3%) on average, and at most by 0.019. A search with about three times the starts, and harder shakes, changed one of 32 cases drawn at random by over 0.01 eV: an interstitial H, by 0.08. None of those guests had a lone pair. Any checks and tests that are quoted were made in another program, our DFT code, on like cells. On 33 cases in semiconductors, the two programs' segregation energies differed on average by 0.005 eV (2%) in r²SCAN and 0.004 (2%) in HSE06, and at most by 0.04 of 1.5 eV.", "segregation_energy_on_the_site_nearest_the_fault's_middle_eV": {"r2SCAN": 0.013, "HSE06": 0.011, "PBEsol": 0.011}, "agreement": "The methods agree on the sign. They span 0.002, or 17% of their mean size.", "lowest_site_near_the_fault": {"height_ang": 4.28, "segregation_energy_eV": {"r2SCAN": 0.006, "HSE06": 0.005, "PBEsol": 0.008}}, "sites": [{"height_ang": 0.48, "segregation_energy_eV": {"r2SCAN": 0.013, "HSE06": 0.011, "PBEsol": 0.011}, "r2SCAN": {"without_the_guest": {"stacking": "hexagonal", "neighbours_ang": "3 Sb at 2.844, 1 Sb at 2.854"}, "neighbours_ang": "3 Sb at 2.706, 1 Sb at 2.725", "move_off_the_site_ang": 0.01, "bader_charge_e": 0.1, "gap_on_a_mesh_that_misses_the_band_edges_eV": 0.88}}, {"height_ang": -3.33, "segregation_energy_eV": {"r2SCAN": 0.024, "HSE06": 0.024, "PBEsol": 0.021}, "r2SCAN": {"without_the_guest": {"stacking": "hexagonal", "neighbours_ang": "3 Sb at 2.843, 1 Sb at 2.855"}, "neighbours_ang": "3 Sb at 2.709, 1 Sb at 2.727", "move_off_the_site_ang": 0.0, "bader_charge_e": 0.1, "gap_on_a_mesh_that_misses_the_band_edges_eV": 0.86}}, {"height_ang": 4.28, "segregation_energy_eV": {"r2SCAN": 0.006, "HSE06": 0.005, "PBEsol": 0.008}, "r2SCAN": {"without_the_guest": {"stacking": "cubic", "neighbours_ang": "4 Sb at 2.843"}, "neighbours_ang": "4 Sb at 2.707", "move_off_the_site_ang": 0.01, "bader_charge_e": 0.1, "gap_on_a_mesh_that_misses_the_band_edges_eV": 0.87}}, {"height_ang": -7.12, "segregation_energy_eV": {"r2SCAN": 0.013}, "r2SCAN": {"without_the_guest": {"stacking": "cubic", "neighbours_ang": "4 Sb at 2.842"}, "neighbours_ang": "4 Sb at 2.711", "move_off_the_site_ang": 0.0, "bader_charge_e": 0.1, "gap_on_a_mesh_that_misses_the_band_edges_eV": 0.87}}, {"height_ang": 8.07, "role": "the reference", "stands_at_eV": 0.0, "r2SCAN": {"without_the_guest": {"stacking": "cubic", "neighbours_ang": "4 Sb at 2.842"}, "neighbours_ang": "4 Sb at 2.709", "move_off_the_site_ang": 0.0, "bader_charge_e": 0.1, "gap_on_a_mesh_that_misses_the_band_edges_eV": 0.84}}], "clean_fault_r2SCAN": {"energy_mJ_per_m2": 34.8, "expansion_along_the_normal_ang": 0.02, "volume_for_each_site_ang3": 35.42}, "perfect_crystal_r2SCAN": {"space_group": "F-43m (216)", "unstrained_cell_to_which_the_indices_refer": {"a_ang": 6.566, "b_ang": 6.566, "c_ang": 6.566, "alpha": 90.0, "beta": 90.0, "gamma": 90.0}, "bulk_modulus_at_fixed_shape_and_sites_GPa": 43, "unstrained_gap_on_its_own_denser_mesh_eV": 0.0}, "structures_r2SCAN": {"about": "The atoms are those nearest the guest, in Å from it, with z along the fault's normal.", "cell_ang": [[13.928, -8.041, 0.0], [0.0, 16.083, 0.0], [0.0, 0.0, 18.974]], "at_a_height_of_0.48_ang": ["Ge 0.000 0.000 0.000", "Sb -2.208 -1.276 -0.903", "Sb 0.001 2.551 -0.902", "Sb 2.210 -1.276 -0.902", "Sb 0.002 0.000 2.725", "In -4.614 0.040 0.029", "In -2.342 3.976 0.029", "In 2.344 3.975 0.028", "In 4.615 0.040 0.028", "In -2.272 -4.017 0.029", "In 2.273 -4.017 0.029", "In -2.329 -1.346 3.761", "In 0.003 2.693 3.760", "In 2.335 -1.345 3.760", "In -2.284 -1.320 -3.802", "In 0.003 2.640 -3.801", "In 2.289 -1.320 -3.801", "Sb 0.002 0.000 -4.806"], "at_the_reference": ["Ge 0.000 0.000 0.000", "Sb -0.001 -0.001 2.707", "Sb 2.214 1.277 -0.899", "Sb 0.000 -2.556 -0.900", "Sb -2.214 1.278 -0.900", "In 2.278 1.315 -3.786", "In 0.000 -2.630 -3.786", "In -2.278 1.315 -3.786", "In 2.331 -1.347 3.743", "In -0.001 2.692 3.743", "In -2.333 -1.347 3.744", "In 2.280 4.015 0.024", "In 4.618 -0.033 0.024", "In -2.337 -3.983 0.024", "In -4.618 -0.033 0.024", "In -2.281 4.015 0.024", "In 2.337 -3.984 0.024"]}, "run_times": ["r²SCAN relaxation of the perfect crystal, in VASP (2 atoms): 174 s on 16 vCPUs (AMD EPYC).", "r²SCAN relaxation of a fault, with single points of it and of the perfect crystal, in VASP, 2 runs (10 to 28 atoms): 151 to 492 s each on 32 vCPUs (Intel Xeon).", "a search of a guest's sites and forms on the learned potential PET-MAD (120 atoms): 69 s on 16 vCPUs (AMD EPYC).", "r²SCAN runs of the wide cell without a guest, in VASP, 2 runs (120 atoms): 407 to 1,441 s each on 32 vCPUs (AMD EPYC, Intel Xeon).", "r²SCAN relaxation and single point of a guest at one site, in VASP, 5 runs (120 atoms): 1,161 to 1,745 s each on 32 vCPUs (AMD EPYC, Intel Xeon).", "HSE06 single points on r²SCAN's structures, in VASP, 4 runs (120 atoms): 1,263 to 1,803 s each on 32 vCPUs (AMD EPYC, Intel Xeon).", "PBEsol search for the perfect crystal's volume, in VASP (2 atoms): 21 s on 16 vCPUs (Intel Xeon).", "PBEsol single points on r²SCAN's structures, in VASP, 4 runs (120 atoms): 227 to 375 s each on 32 vCPUs (AMD EPYC, Intel Xeon)."]}